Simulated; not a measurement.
{"formula": "Ti2V2In", "space_group": "I4/mmm", "property": "magnetocrystalline anisotropy and orbital moments", "method": {"name": "r²SCAN with spin–orbit coupling, in the projected form, by second variation, summed by tetrahedra", "program": "dft", "known_error": "On 20 ferromagnetic metals in our tests, given their measured structures and orders, it had the measured easy direction for 16 and the anisotropy constant within a factor of two for 10, but another order can reverse its sign. r²SCAN has no unique form for spins that can tilt. On 60 random magnets with small cells, in the DFT code but with smearing, older PAW data and coarser k-meshes, the spin–orbit part in its multicollinear form, which we trust less, differed from the projected form's by a median of 21%, and had the other sign for 6. In the projected form, second variation came within 10% of self-consistent runs for 56 of the 58 of those that had both."}, "notes": ["In the calculated order, spins are opposed in all of the V–V pairs at 2.66 Å and in none at 3.24 Å. The real crystal's pattern can be another.", "The anisotropy is for 0 K, and includes the dipolar energy. We haven't tested the orbital moments against measurements.", "The remaining notes are on the crystal's structure and ground state.", "r²SCAN can give a metal moments that are too large, or that the real one lacks, and can choose the wrong order.", "r²SCAN's large moments on V made several metals' volumes over 5% too large in our tests."], "values": {"anisotropy_constant_MJ_per_m3": -0.11, "anisotropy_energy_meV_per_magnetic_atom": -0.029, "easy_plane_at_right_angles_to": "c", "direction_is_clear_of_the_k_point_error": true, "orbital_moments_μB": {"spins along c": {"Ti": 0.001, "V": -0.019}, "spins along a": {"Ti": -0.004, "V": -0.019}}}, "structure": {"cell": {"a": 3.242, "c": 15.95}, "sites": [["Ti", "4e", 0, 0, 0.3841], ["V", "4e", 0, 0, 0.208], ["In", "2a", 0, 0, 0]], "relaxed_in": "r²SCAN", "starting_structure": "a guess, made by putting other elements into another crystal's structure, and relaxing or resizing it with learned potentials"}, "ground_state": {"method": "r²SCAN", "program": "dft", "energy_above_hull_meV_per_atom": 17, "magnetic_order": "antiferromagnetic"}, "notes_on_the_results": {"notes": ["Spin–orbit coupling is added to the collinear state by second variation. In r²SCAN the spin moments within atomic spheres are Ti ±0.13, V ±1.57 μB.", "The spins lie in the plane at right angles to c. Along c they cost 0.0291 meV per magnetic atom more, so K = −0.111 MJ/m³, to within about 0.010 from the k-points and how they are summed.", "In meV per magnetic atom, the energy along a less that along c is made of −0.0230 from spin–orbit coupling in second variation with smearing, −0.0010 from removing the smearing and −0.0051 from the dipolar fields between the atoms (without a sample's shape). Half the change in each element's spin–orbit energy is Ti +0.0051, V −0.0094, In −0.0184. That splits what two elements cause together equally between them, and would add up to the first part if second order were exact.", "Orbital moments are means over a site's atoms, projected on orthogonalised (Löwdin) atomic orbitals, in second variation, and positive where parallel to the atom's spin.", "The dipolar part is summed over the spin density of the run without spin–orbit coupling. It leaves out each atom's field on itself, taking an atom to be all the points that lie nearest to it. With touching spheres as the atoms, it would be −0.0036 meV per magnetic atom, in place of −0.0051.", "In its projected form, r²SCAN sees the spin density only along the direction that is being tested, so a tilt of the spins away from that direction has no exchange field.", "The finest k-mesh has 2,304 points. The directions' energies are summed on it by tetrahedra, which have no smearing but converge more slowly with the k-mesh. The density, the spin and orbital moments and the elements' shares have a Gaussian smearing of 0.1 eV. The PAW data and the cutoff, of 429 eV, are the defaults of the DFT code."]}, "run_times": {"this_property": ["r²SCAN single point (10 atoms, 288 k-points, spin-polarised): 16 s on 4 vCPUs (Intel Xeon).", "NumPy and SciPy, dipolar sum over the spin density: 4 s on 4 vCPUs (Intel Xeon).", "r²SCAN single point with force-theorem magnetic anisotropy, continued from the converged state (10 atoms, 288 k-points, 2,304-point k-mesh for the non-self-consistent bands, spin-polarised): 3.2 min on 4 vCPUs (Intel Xeon).", "Together these used 14 vCPU-minutes."]}}